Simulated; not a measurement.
{"formula": "Nb2NiSe5", "space_group": "Cmcm", "property": "orbital make-up of the electronic states", "method": {"name": "r²SCAN+rVV10, with Löwdin's projections of the states", "program": "our DFT code", "known_error": "In our tests on 61 crystals, our DFT code and VASP agreed within 0.05 eV on a centre and 1 point on a share nine times in ten, but another choice of orbitals often changes a share by 10 to 60% of itself, and typically moves a centre by 0.1 eV, or by 0.3 for an early metal's d and 0.7 for a metal's p."}, "notes": ["Our DFT code projects the states on free atoms' orbitals, made orthogonal by Löwdin's method, and our own script averages over energy, so counts and shares are approximate.", "A shell's centre is the mean energy of the middle 80% of its filled states, over all its element's atoms, and its marks are the means around their 10% and 90% points. Its count includes its share of the bonds, so a formally empty shell has one too.", "Energies are from the Fermi level, and states are counted down to −12 eV, or −17 for Nb 4d and Se 4p. A shell may have gaps between its marks, so its centre is a mean and needn't be a level. Weight in a distant band can pull a mark far out, and the centre too.", "Densities of states are of both spins, and are converged to about 5%, except beside narrow peaks and in dips. Those at the Fermi level are averaged over about 0.1 eV, so beside a steep edge they take in its tail.", "The rest of the states lies in shells that aren't named, such as most elements' outer s, or in no orbital, as between the atoms. Most metals' empty p shells aren't projected on, so their neighbours' counts and shares take in part of that weight.", "These states are calculated without spin–orbit coupling, which would split Se 4p."], "values": {"filled_shells": {"Ni 3d": {"electrons_per_atom": 8.7, "centre_eV": -2.24, "lower_mark_eV": -4.1, "upper_mark_eV": -0.8}, "Nb 4d": {"electrons_per_atom": 4.1, "centre_eV": null, "lower_mark_eV": null, "upper_mark_eV": -0.9}, "Se 4p": {"electrons_per_atom": 4.3, "centre_eV": -3.37, "lower_mark_eV": -5.3, "upper_mark_eV": -1.2}}, "states_at_the_fermi_level_per_eV_per_atom": 0.2, "mean_states_per_eV_per_atom_in_ranges_from_the_fermi_level": {"−1.5 to 0 eV": 0.63, "−0.3 to 0 eV": 0.19, "0 to 0.3 eV": 0.19, "0 to 1.5 eV": 0.58}, "shares_at_the_fermi_level_percent": {"Nb 4d": 47, "Se 4p": 32, "Ni 3d": 17, "the rest": 4}, "states_at_the_fermi_level_per_eV_per_atom_of_its_element": {"Ni 3d": 0.27, "Nb 4d": 0.39, "Se 4p": 0.1}}, "structure": {"cell": {"a": 3.479, "b": 12.899, "c": 15.728}, "sites": [["Ni", "4c", 0, 0.2057, 0.25], ["Nb", "8f", 0, 0.2746, 0.6101], ["Se", "4c", 0, 0.8286, 0.25], ["Se", "8f", 0, 0.0849, 0.1413], ["Se", "8f", 0, 0.3572, 0.047]], "relaxed_in": "r²SCAN+rVV10", "starting_structure": "a guess, made by putting other elements into another crystal's structure, and relaxing or resizing it with learned potentials"}, "ground_state": {"method": "r²SCAN+rVV10", "program": "our DFT code", "energy_above_hull_meV_per_atom": 20, "magnetic_order": "none"}, "notes_on_the_results": {"notes": ["Part of Nb 4d lies far down, among the s bands, which pull its lower mark down to −8.6 eV, and can pull its centre too, which comes out at −3.34 eV, so neither is given as a value.", "Within 1.5 eV of the Fermi level the density of states, per eV and atom and averaged over about 0.1 eV, is highest (1.27) at +1.45 eV. Within 1.5 eV of the Fermi level it is lowest (0.15) at +0.25 eV."]}, "run_times": {"this_property": ["Our DFT code, r²SCAN+rVV10 single point with density of states (16 atoms, 363 k-points, 2,000-point k-mesh for the density of states): 1.7 min on 16 vCPUs (AMD EPYC)."]}}